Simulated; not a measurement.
{"formula": "La2Si2O7", "space_group": "P1", "property": "surface energy and band edges", "of": {"face": "(1 0 0)", "terminations": ["LaO2, with O at 0.35 Å and Si at 1.00 Å beneath it as cut", "O, with O at 0.11 Å and Si at 0.98 Å beneath it as cut"]}, "method": {"name": "r²SCAN on a slab", "program": "dft"}, "notes": ["The cut breaks 23.0 La–O (2.36 to 2.80 Å) bonds per nm², for the two new faces together.", "The slab's two sides differ, so its energy and stress are their means, and any pair of numbers is in the order of the terminations.", "The slab is bare and stoichiometric. A learned potential (PET-OMat) chose its cut.", "The remaining notes are on the crystal's structure and ground state.", "The gap in r²SCAN is typically 20 to 30% too narrow, by our tests."], "caution": "Some of these results are doubtful; see the notes after them.", "values": {"mean_surface_energy_J_per_m2": null, "ionisation_energy_eV": null, "electron_affinity_eV": null}, "structure": {"cell": {"a": 6.768, "b": 6.952, "c": 6.988, "alpha": 63.68, "beta": 88.03, "gamma": 88.82}, "sites": [["La", "1a", 0, 0, 0], ["La", "1a", 0.0624, 0.5271, 0.481], ["La", "1a", 0.3081, 0.003, 0.4921], ["La", "1a", 0.5745, 0.4412, 0.8538], ["Si", "1a", 0.1111, 0.4818, 0.9661], ["Si", "1a", 0.4614, 0.8725, 0.0539], ["Si", "1a", 0.5766, 0.4371, 0.3561], ["Si", "1a", 0.8082, 0.0183, 0.497], ["O", "1a", 0.0267, 0.6077, 0.0987], ["O", "1a", 0.2397, 0.6227, 0.7421], ["O", "1a", 0.2565, 0.2794, 0.0967], ["O", "1a", 0.3138, 0.9631, 0.857], ["O", "1a", 0.3205, 0.8202, 0.2652], ["O", "1a", 0.3667, 0.3552, 0.4779], ["O", "1a", 0.5556, 0.6257, 0.107], ["O", "1a", 0.6385, 0.0407, 0.01], ["O", "1a", 0.6437, 0.8488, 0.6441], ["O", "1a", 0.6755, 0.2317, 0.3233], ["O", "1a", 0.7085, 0.5079, 0.4982], ["O", "1a", 0.9316, 0.3906, 0.874], ["O", "1a", 0.9541, 0.9165, 0.3747], ["O", "1a", 0.9636, 0.1155, 0.6073]], "relaxed_in": "r²SCAN", "starting_structure": "a guess, made by putting other elements into another crystal's structure, and relaxing or resizing it with learned potentials", "slab": {"atoms": 66, "thickness_A": 20.3, "surface_cell": {"a": 6.95, "b": 6.99, "gamma": 63.7}}}, "ground_state": {"method": "r²SCAN", "program": "dft", "energy_above_hull_meV_per_atom": 18, "magnetic_order": "none"}, "notes_on_the_results": {"notes": ["As cut, the slab has an electric field inside, from a polar cut or from charge that passes between its sides, and it wasn't relaxed. Another termination of this face needn't have one. Such a field tilts a slab's levels, and makes its energy depend on its thickness. So its figures are unreliable, and none is given as a value.", "The remaining notes are on the crystal's structure and ground state.", "The crystal lies 18 meV per atom above another structure of this formula, in space group P4_1."], "on_the_method": {"known_error": "None applies, since it gives no value."}}, "run_times": {"this_property": ["The learned potential PET-OMat, first guess at the structure, which DFT may not use (22 atoms): 14 s on 4 vCPUs (Intel Xeon).", "The learned potential PET-OMat, screening and relaxations of candidate slabs, 6 runs (at most 128 atoms): from 2.4 min (1 face) to 8.4 min (13 faces) on 16 vCPUs (AMD EPYC), summing to 27 min.", "r²SCAN single point, 19 runs: from 9 s (22 atoms, 54 k-points) to 8.1 min (132 atoms, 32 k-points, cell with vacuum) on 16 vCPUs, summing to 44 min.", "r²SCAN single point, 5 runs (22 atoms): from 23 s to 26 s (both of those: 36 k-points) on 4 vCPUs (AMD EPYC), summing to 2.0 min.", "r²SCAN single point with band energies (22 atoms, 3×3×3 k-mesh, bands at 1 k-point): 20 s on 4 vCPUs (AMD EPYC).", "HSE06 single point with band energies (22 atoms, 3×3×3 k-mesh, bands at 2 k-points): 38 s on 16 vCPUs (AMD EPYC).", "Together these used 19 vCPU-hours.", "These runs were for 7 cuts of its faces together."]}}